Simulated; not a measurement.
{"series": "Ordered monolayers: R = 1H,1H,2H,2H-perfluorodecyl; Ge–H* + R–C≡CH → Ge–CH=CHR*", "what_changes": "the face", "about": "These values are gathered from the members' own records, and the series may have further members that aren't given here. A pair of members is compared in the methods that have both. The methods disagree on it if two put it in opposite orders, each by more than any stated margin, and it's otherwise too close to tell if one is within that margin. Signs are counted likewise. A percentage is null where the mean size is within the margin. Agreement between methods doesn't show that they're right.", "quantities": [{"quantity": "the energy of the equation, per molecule, in eV", "methods_and_checks": ["Plane-wave PAW DFT in VASP 6.6.1, at 0 K with no vibrations. rev-vdW-DF2 relaxed the structures, and r²SCAN+rVV10, optB88-vdW and BEEF-vdW are single points on those. Each member's value is that of its density nearest to close packing, of up to three, leaving out any so crowded that a sparser layer is over 0.1 eV lower per molecule and lower even per area, and if possible any with an unbound molecule. Its note gives that density, which also moves its values. These calculations missed our marks against measured monolayers, as their changes of work function are off by 69 to 87%, mostly too negative, and their energies are unchecked. A second, harder search of 55 random layers found a packing over 0.1 eV lower for 3 of them, by up to 0.3 eV (16%). It moved their changes of work function, which depend strongly on the packing, by about 0.14 eV (12%) on average, and by up to 1.6 eV."], "members": [{"member": "Ge(100)-(2×1), with one H on each dimer atom", "note": "At 3.13 molecules per nm².", "rev-vdW-DF2": -2.52, "r²SCAN+rVV10": -2.8, "optB88-vdW": -3.03, "BEEF-vdW": -2.61}, {"member": "Ge(111), with one H on each top Ge atom", "note": "At 2.89 molecules per nm².", "rev-vdW-DF2": -2.56, "r²SCAN+rVV10": -2.83, "optB88-vdW": -3.06, "BEEF-vdW": -2.65}], "agreement": {"margin": 0.1, "all methods": {"on_each_member's_sign": {"agree": 2, "disagree": 0}, "on_each_pair's_order": {"agree": 0, "disagree": 0, "too_close_to_tell": 1}}, "r²SCAN+rVV10 against rev-vdW-DF2": {"on_each_member's_sign": {"agree": 2, "disagree": 0}, "on_each_pair's_order": {"agree": 0, "disagree": 0, "too_close_to_tell": 1}, "mean_difference": -0.275, "mean_absolute_difference_as_percent_of_the_mean_size": 10.8, "mean_absolute_difference_in_changes_between_members_as_percent_of_their_mean_size": null}, "optB88-vdW against rev-vdW-DF2": {"on_each_member's_sign": {"agree": 2, "disagree": 0}, "on_each_pair's_order": {"agree": 0, "disagree": 0, "too_close_to_tell": 1}, "mean_difference": -0.505, "mean_absolute_difference_as_percent_of_the_mean_size": 19.9, "mean_absolute_difference_in_changes_between_members_as_percent_of_their_mean_size": null}, "BEEF-vdW against rev-vdW-DF2": {"on_each_member's_sign": {"agree": 2, "disagree": 0}, "on_each_pair's_order": {"agree": 0, "disagree": 0, "too_close_to_tell": 1}, "mean_difference": -0.09, "mean_absolute_difference_as_percent_of_the_mean_size": 3.5, "mean_absolute_difference_in_changes_between_members_as_percent_of_their_mean_size": null}}}, {"quantity": "the change of work function, in eV", "methods_and_checks": ["Plane-wave PAW DFT in VASP 6.6.1, at 0 K with no vibrations. rev-vdW-DF2 relaxed the structures, and r²SCAN+rVV10, optB88-vdW and BEEF-vdW are single points on those. Each member's value is that of its density nearest to close packing, of up to three, leaving out any so crowded that a sparser layer is over 0.1 eV lower per molecule and lower even per area, and if possible any with an unbound molecule. Its note gives that density, which also moves its values. These calculations missed our marks against measured monolayers, as their changes of work function are off by 69 to 87%, mostly too negative, and their energies are unchecked. A second, harder search of 55 random layers found a packing over 0.1 eV lower for 3 of them, by up to 0.3 eV (16%). It moved their changes of work function, which depend strongly on the packing, by about 0.14 eV (12%) on average, and by up to 1.6 eV."], "members": [{"member": "Ge(100)-(2×1), with one H on each dimer atom", "note": "At 3.13 molecules per nm².", "rev-vdW-DF2": 0.85, "r²SCAN+rVV10": 0.85, "optB88-vdW": 0.85, "BEEF-vdW": 0.86}, {"member": "Ge(111), with one H on each top Ge atom", "note": "At 2.89 molecules per nm².", "rev-vdW-DF2": 0.92, "r²SCAN+rVV10": 0.92, "optB88-vdW": 0.91, "BEEF-vdW": 0.93}], "agreement": {"margin": 0.3, "all methods": {"on_each_member's_sign": {"agree": 2, "disagree": 0}, "on_each_pair's_order": {"agree": 0, "disagree": 0, "too_close_to_tell": 1}}, "r²SCAN+rVV10 against rev-vdW-DF2": {"on_each_member's_sign": {"agree": 2, "disagree": 0}, "on_each_pair's_order": {"agree": 0, "disagree": 0, "too_close_to_tell": 1}, "mean_difference": 0.0, "mean_absolute_difference_as_percent_of_the_mean_size": 0.0, "mean_absolute_difference_in_changes_between_members_as_percent_of_their_mean_size": null}, "optB88-vdW against rev-vdW-DF2": {"on_each_member's_sign": {"agree": 2, "disagree": 0}, "on_each_pair's_order": {"agree": 0, "disagree": 0, "too_close_to_tell": 1}, "mean_difference": -0.005, "mean_absolute_difference_as_percent_of_the_mean_size": 0.6, "mean_absolute_difference_in_changes_between_members_as_percent_of_their_mean_size": null}, "BEEF-vdW against rev-vdW-DF2": {"on_each_member's_sign": {"agree": 2, "disagree": 0}, "on_each_pair's_order": {"agree": 0, "disagree": 0, "too_close_to_tell": 1}, "mean_difference": 0.01, "mean_absolute_difference_as_percent_of_the_mean_size": 1.1, "mean_absolute_difference_in_changes_between_members_as_percent_of_their_mean_size": null}}}]}